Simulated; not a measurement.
{"material": "F-43m GaP(110) on Pnma LaGaO₃(001)", "family": "junctions of semiconductors and insulators", "design": {"substrate": "LaGaO3", "film": "GaP", "fit": 1}, "method": "One abrupt interface between two stoichiometric slabs in vacuum, at 0 K, with the film strained to the substrate. Indices are on the axes of each space group's standard setting. Each crystal was relaxed beforehand in r²SCAN+rVV10 in VASP. The learned potential PET-MAD ranked its faces and endings, and with D3 chose the arrangement, and but for magnetic metals and some other magnets set the film's thinning and inner displacements and each slab's far face, which DFT holds as they are. r²SCAN+rVV10 in our DFT code (PAW, 480 eV, dipole correction) relaxed up to 6 Å on each side of the interface, and the same atoms of each slab alone, for up to three pairs of endings. The values are those of the pair with the highest work of separation less the cost of its two cuts, which is the potential's less what the bare slabs gain in DFT. Band edges are those of the unstrained bulk crystals in HSE06, plus any spin–orbit shift from r²SCAN in VASP, lined up by the atoms' potentials in each slab's middle, and followed to the interface along any field there.", "check_against_measurements": {"summary": "The valence offsets were compared with published measurements on 103 pairs, whatever face was measured, and the conduction offsets on 40, many of them derived from measured gaps. They were 0.91 and 0.93 eV off (root mean square). Half of the valence offsets were within 0.38 eV, but 19 missed by over 1 eV, and the worst by 3.9 eV. Sorted afterwards, those with a face that is said to be made neutral by a partly filled plane, or with a warning of a field, did no better than predicting no change, and those with a gap of over 6 eV were about 1.2 eV off. The work and the dipole are unchecked. About a fifth of the library was added after this comparison: most of its magnets, ordered alloys and semimetals, every crystal of over 24 atoms, and those with Pr, Nd or a noble gas.", "properties": {"valence offset": {"bar": "missed, with a mean error in a change of 0.92 eV, against a bar of 0.35 and 1.76 for predicting no change", "least_change_taken_as_resolved": "0.95 eV"}, "conduction offset": {"bar": "missed, with a mean error in a change of 0.70 eV, against a bar of 0.35 and 1.42 for predicting no change", "least_change_taken_as_resolved": "0.95 eV"}}}, "known_limit": "Our DFT code often warns that a k-mesh, which is shifted off Γ, lacks the crystal's symmetry. For 107 bulk crystals with that warning, the HSE06 gaps were within 0.1 eV of VASP's. Its effect on the slabs is untested.", "warnings": ["Nothing tests how far the two crystals would react in time, or whether this interface could be grown. Other faces, endings or oxygen contents can give very different values."], "caution": "Some of these results are doubtful; see the notes after them.", "substrate": {"formula": "LaGaO3", "space_group": "Pnma", "lattice_lengths_A": [5.491, 7.771, 5.51], "face": "(001)", "cells_in_the_ending": 1, "outer_planes_before_relaxing": "O₂, O at 0.9 Å, La₂Ga₂ at 1.2 Å, O at 1.6 Å (the cut goes through a plane of O₄, and leaves it partly filled, with O₂)", "on_the_relaxed_bare_face": "each element's outermost atom lies at a depth of 0.0 Å for O, 0.9 Å for La and 1.0 Å for Ga", "hse06_gap_eV": 5.5, "r2scan_rvv10_gap_without_spin_orbit_coupling_eV": 4.46, "spin_orbit_coupling_included": true, "bare_ionisation_energy_eV": 7.47, "bare_electron_affinity_eV": 1.97}, "film": {"formula": "GaP", "space_group": "F-43m", "lattice_lengths_A": [5.434, 5.434, 5.434], "face": "(110)", "cells_in_the_ending": 1, "outer_planes_before_relaxing": "GaP, GaP at 1.9 Å", "on_the_relaxed_bare_face": "each element's outermost atom lies at a depth of 0.0 Å for P and 0.6 Å for Ga", "note": "The lattice lengths are the unstrained crystal's, and the bare levels the strained film's.", "hse06_gap_eV": 2.21, "r2scan_rvv10_gap_without_spin_orbit_coupling_eV": 1.79, "spin_orbit_coupling_included": true, "bare_ionisation_energy_eV": 5.77, "bare_electron_affinity_eV": 3.55}, "fit": "2 cells of GaP(110) on 1 of LaGaO₃(001), with [001] along [100], in 42.7 Å² and 110 atoms; the film is strained by +1.1% and +1.0% in the plane and −0.4% along its normal", "values": {"valence_offset_eV": 3.3, "conduction_offset_eV": 0.01, "work_of_separation_J_per_m2": 1.47, "shortest_distance_across_A": 1.97, "interface_dipole_eV": 1.6, "alignment": "between types I and II, as the two conduction edges are nearly level"}, "standard_errors": {}, "definitions": {"valence_offset_eV": "The film's valence edge less the substrate's.", "conduction_offset_eV": "The film's conduction edge less the substrate's.", "work_of_separation_J_per_m2": "The energy to part the interface into two relaxed slabs, with the film still strained.", "shortest_distance_across_A": "The shortest distance between an atom of the substrate and one of the film.", "interface_dipole_eV": "How far joining raises the film's levels against the substrate's, from where a common vacuum level puts them."}, "search": ["the learned potential PET-MAD, with D3's dispersion, relaxed 32 placings of 2 pairs of endings, and has a work of separation of 1.51 J/m² for this one", "LaGaO₃ ends, before relaxing and in one cell of its face, in O₂, O at 0.9 Å, La₂Ga₂ at 1.2 Å, O at 1.6 Å (the cut goes through a plane of O₄, and leaves it partly filled, with O₂)", "GaP ends, before relaxing and in one cell of its face, in GaP, GaP at 1.9 Å"], "other_endings": ["in the same DFT with LaGaO₃ ending in O₂, O at 1.1 Å, La₂Ga₂ at 1.5 Å, O at 1.9 Å (the cut goes through a plane of O₄, and leaves it partly filled, with O₂), which ranks 0.66 J/m² behind: valence offset +2.73 eV, conduction offset −0.57 eV, dipole +0.87 eV and work of separation 0.81 J/m², with a bare ionisation energy of 7.63 eV for LaGaO₃ and Ga–O nearest across (its joined cell's furthest atom, of O, moved 0.79 Å)"], "bonding": "shortest distance across 1.97 Å (Ga–O, the film's atom first); contacts within 1.17 times their covalent radii and 0.7 Å of both atoms' shortest: Ga–O 4.7 per nm² at 1.97 Å, P–La 4.7 per nm² at 3.10–3.12 Å", "structure": {"cell_A": [[5.491, 0.0, 0.0], [0.0, 7.771, 0.0], [0.0, 0.0, 51.2]], "symbols": "O O O La Ga Ga La O O O O O O La Ga Ga La O O O O O O La Ga Ga La O O O O O O La Ga Ga La O O O O O O La Ga Ga La O O O O O O La Ga Ga La O O O O O O La Ga Ga La O O O Ga P Ga P Ga P Ga P Ga P Ga P Ga P Ga P Ga P Ga P Ga P Ga P Ga P Ga P Ga P Ga P Ga P Ga P Ga P Ga P", "substrate_atoms": 70, "positions_from_the_learned_potential_A": [[4.54, 3.84, 6.81], [4.55, 0.04, 6.81], [2.49, 5.83, 7.42], [0.05, 1.95, 7.73], [2.94, 7.71, 7.82], [2.94, 3.96, 7.82], [5.48, 5.83, 7.74], [2.63, 1.94, 7.88], [1.28, 4.03, 8.97], [1.28, 7.63, 8.97], [3.95, 4.17, 9.42], [3.95, 7.48, 9.42], [5.37, 1.94, 10.15], [2.6, 5.83, 10.52], [0.01, 0.01, 10.53], [0.01, 3.87, 10.53], [2.82, 1.94, 10.5], [0.13, 5.83, 10.87], [1.51, 3.58, 11.77], [1.51, 0.3, 11.77], [4.26, 3.6, 12.06], [4.26, 0.29, 12.06], [2.8, 5.83, 12.91], [0.12, 1.94, 13.26], [2.75, 0.0, 13.29], [2.75, 3.89, 13.29], [5.37, 5.83, 13.32], [2.7, 1.94, 13.67], [1.23, 4.17, 14.53], [1.23, 7.48, 14.53], [3.97, 4.17, 14.82], [3.97, 7.48, 14.82], [5.44, 1.94, 15.67], [2.62, 5.83, 16.02], [0.0, 0.0, 16.05], [0.0, 3.89, 16.05], [2.87, 1.94, 16.08], [0.05, 5.83, 16.43], [1.52, 3.6, 17.28], [1.52, 0.29, 17.28], [4.26, 3.6, 17.57], [4.26, 0.29, 17.57], [2.8, 5.83, 18.42], [0.12, 1.94, 18.78], [2.75, 0.0, 18.8], [2.75, 3.89, 18.8], [5.37, 5.83, 18.83], [2.7, 1.94, 19.19], [1.2, 4.13, 19.99], [1.2, 7.52, 19.99], [3.98, 4.08, 20.37], [3.98, 7.57, 20.37], [5.46, 1.94, 21.34], [2.62, 5.83, 21.45], [0.03, 7.76, 21.58], [0.03, 3.9, 21.58], [2.87, 1.94, 21.56], [0.02, 5.83, 21.86], [1.67, 3.79, 22.62], [1.67, 0.1, 22.62], [4.56, 3.75, 23.39], [4.57, 0.13, 23.39], [2.88, 5.83, 23.89], [0.32, 1.94, 24.48], [2.83, 7.77, 24.14], [2.83, 3.89, 24.14], [0.19, 5.83, 24.35], [2.73, 1.94, 24.14], [1.47, 3.98, 25.49], [1.47, 7.68, 25.49], [0.06, 1.92, 43.8], [1.19, 7.75, 44.39], [2.42, 7.75, 42.36], [3.78, 1.93, 42.28], [5.18, 1.93, 40.36], [1.06, 7.76, 40.39], [2.42, 7.76, 38.47], [3.78, 1.93, 38.47], [5.17, 1.93, 36.55], [1.04, 7.76, 36.55], [2.42, 7.76, 34.64], [3.78, 1.93, 34.64], [5.17, 1.93, 32.73], [1.04, 7.76, 32.73], [2.43, 7.76, 30.82], [3.79, 1.93, 30.83], [5.15, 1.93, 28.89], [1.03, 7.76, 28.94], [2.52, 7.75, 27.13], [3.87, 1.94, 26.94], [0.06, 5.81, 43.8], [1.19, 3.87, 44.39], [2.42, 3.87, 42.36], [3.78, 5.81, 42.28], [5.18, 5.81, 40.36], [1.06, 3.87, 40.39], [2.42, 3.87, 38.47], [3.78, 5.81, 38.47], [5.17, 5.81, 36.55], [1.04, 3.87, 36.55], [2.42, 3.87, 34.64], [3.78, 5.81, 34.64], [5.17, 5.81, 32.73], [1.04, 3.87, 32.73], [2.43, 3.88, 30.82], [3.79, 5.82, 30.82], [5.17, 5.82, 28.88], [1.03, 3.88, 28.94], [2.52, 3.9, 27.13], [3.89, 5.82, 26.93]], "relaxed_positions_A": [[4.54, 3.84, 6.81], [4.55, 0.04, 6.81], [2.49, 5.83, 7.42], [0.05, 1.95, 7.73], [2.94, 7.71, 7.82], [2.94, 3.96, 7.82], [5.48, 5.83, 7.74], [2.63, 1.94, 7.88], [1.28, 4.03, 8.97], [1.28, 7.63, 8.97], [3.95, 4.17, 9.42], [3.95, 7.48, 9.42], [5.37, 1.94, 10.15], [2.6, 5.83, 10.52], [0.01, 0.01, 10.53], [0.01, 3.87, 10.53], [2.82, 1.94, 10.5], [0.13, 5.83, 10.87], [1.51, 3.58, 11.77], [1.51, 0.3, 11.77], [4.26, 3.6, 12.06], [4.26, 0.29, 12.06], [2.8, 5.83, 12.91], [0.12, 1.94, 13.26], [2.75, 0.0, 13.29], [2.75, 3.89, 13.29], [5.37, 5.83, 13.32], [2.7, 1.94, 13.67], [1.23, 4.17, 14.53], [1.23, 7.48, 14.53], [3.97, 4.17, 14.82], [3.97, 7.48, 14.82], [5.44, 1.94, 15.67], [2.62, 5.83, 16.02], [0.0, 0.0, 16.05], [0.0, 3.89, 16.05], [2.87, 1.94, 16.08], [0.05, 5.83, 16.43], [1.52, 3.6, 17.28], [1.52, 0.29, 17.28], [4.26, 3.6, 17.57], [4.26, 0.29, 17.57], [2.8, 5.83, 18.42], [0.12, 1.94, 18.78], [2.75, 0.0, 18.8], [2.75, 3.89, 18.8], [5.37, 5.83, 18.83], [2.7, 1.94, 19.19], [1.2, 4.15, 19.97], [1.2, 7.51, 19.97], [3.98, 4.09, 20.36], [3.97, 7.57, 20.36], [5.47, 1.94, 21.29], [2.63, 5.83, 21.46], [0.04, 7.76, 21.57], [0.04, 3.9, 21.57], [2.9, 1.94, 21.58], [0.01, 5.83, 21.86], [1.67, 3.79, 22.6], [1.67, 0.09, 22.6], [4.54, 3.72, 23.35], [4.54, 0.17, 23.35], [2.91, 5.83, 23.89], [0.28, 1.94, 24.53], [2.8, 7.77, 24.14], [2.8, 3.89, 24.14], [0.15, 5.83, 24.35], [2.7, 1.94, 24.15], [1.44, 3.99, 25.47], [1.44, 7.67, 25.47], [0.05, 1.93, 43.82], [1.18, 7.76, 44.41], [2.41, 7.76, 42.38], [3.77, 1.93, 42.31], [5.17, 1.94, 40.38], [1.05, 7.76, 40.42], [2.41, 7.76, 38.49], [3.77, 1.94, 38.49], [5.15, 1.94, 36.58], [1.03, 7.76, 36.58], [2.41, 7.76, 34.67], [3.77, 1.94, 34.67], [5.15, 1.94, 32.75], [1.03, 7.76, 32.75], [2.41, 7.76, 30.85], [3.77, 1.94, 30.84], [5.13, 1.94, 28.91], [1.01, 7.76, 28.94], [2.48, 7.74, 27.13], [3.84, 1.94, 26.95], [0.05, 5.82, 43.82], [1.18, 3.87, 44.41], [2.41, 3.88, 42.38], [3.77, 5.82, 42.31], [5.17, 5.82, 40.38], [1.05, 3.88, 40.42], [2.41, 3.88, 38.49], [3.77, 5.82, 38.49], [5.15, 5.82, 36.58], [1.03, 3.88, 36.58], [2.41, 3.88, 34.67], [3.77, 5.82, 34.67], [5.15, 5.82, 32.75], [1.03, 3.88, 32.75], [2.41, 3.88, 30.85], [3.77, 5.82, 30.84], [5.14, 5.82, 28.91], [1.01, 3.88, 28.94], [2.48, 3.91, 27.13], [3.87, 5.82, 26.93]], "largest_force_eV_per_A": 0.038}, "notes_on_the_results": {"warnings": ["LaGaO₃'s bare levels, and so the dipole, are those of its partly filled plane, and may be far from a real surface's. So may the line-up, where the crystals hardly bond."]}, "run_times": ["structure search with the learned potential PET-MAD and D3 (110 atoms): 293 s on 16 vCPUs (AMD EPYC).", "r²SCAN+rVV10 potentials and edges of a bulk crystal in our DFT code, 2 runs (2 to 20 atoms): 3 to 6 s each on 16 vCPUs (AMD EPYC).", "HSE06 band edges of a bulk crystal in our DFT code (20 atoms): 12 s on 60 vCPUs (AMD EPYC).", "HSE06 band edges of a bulk crystal in our DFT code (2 atoms): 8 s on 16 vCPUs (Intel Xeon).", "r²SCAN+rVV10 relaxation of a slab in our DFT code, 5 runs (40 to 110 atoms): 30 to 285 s each on 16 vCPUs (AMD EPYC).", "r²SCAN+rVV10 single point of a slab in our DFT code, 5 runs (40 to 110 atoms): 46 to 170 s each on 16 vCPUs (AMD EPYC, Intel Xeon)."]}